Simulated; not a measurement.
{"formula": "GePSe", "space_group": "Pnna", "property": "orbital make-up of the electronic states", "method": {"name": "r²SCAN+rVV10, with Löwdin's projections of the states", "program": "our DFT code", "known_error": "In our tests on 61 crystals, our DFT code and VASP agreed within 0.05 eV on a centre and 1 point on a share nine times in ten, but another choice of orbitals often changes a share by 10 to 60% of itself, and typically moves a centre by 0.1 eV, or by 0.3 for an early metal's d and 0.7 for a metal's p."}, "notes": ["Our DFT code projects the states on free atoms' orbitals, made orthogonal by Löwdin's method, and our own script averages over energy, so counts and shares are approximate.", "A shell's centre is the mean energy of the middle 80% of its filled states, over all its element's atoms, and its marks are the means around their 10% and 90% points. Its count includes its share of the bonds, so a formally empty shell has one too.", "Energies are from the valence-band top, and states are counted down to −17 eV. A shell may have gaps between its marks, so its centre is a mean and needn't be a level. Weight in a distant band can pull a mark far out, and the centre too.", "The shares of the highest filled and the lowest empty state are means over any states that are degenerate with them. Those within 0.3 eV can differ, since a flatter band nearby can outweigh that state.", "The rest of the states lies in shells that aren't named, such as most elements' outer s, or in no orbital, as between the atoms.", "These states are calculated without spin–orbit coupling, which would split Se 4p.", "The remaining notes are on the crystal's structure and ground state.", "The gap in r²SCAN+rVV10 is typically 20 to 30% too narrow, by our tests."], "values": {"filled_shells": {"Ge 4s": {"electrons_per_atom": 1.3, "centre_eV": -9.27, "lower_mark_eV": -14.1, "upper_mark_eV": -4.8}, "Ge 4p": {"electrons_per_atom": 2.3, "centre_eV": null, "lower_mark_eV": null, "upper_mark_eV": -1.5}, "P 3p": {"electrons_per_atom": 3.4, "centre_eV": -3.07, "lower_mark_eV": null, "upper_mark_eV": -0.7}, "Se 4p": {"electrons_per_atom": 4.3, "centre_eV": -2.42, "lower_mark_eV": -5.9, "upper_mark_eV": -0.6}}, "shares_within_0.3_eV_of_the_valence_band_top_percent": {"Se 4p": 54, "P 3p": 33, "Ge 4p": 6, "Ge 4s": 1, "the rest": 7}, "shares_within_0.3_eV_of_the_conduction_band_bottom_percent": {"P 3p": 29, "Ge 4s": 26, "Se 4p": 20, "Ge 4p": 13, "the rest": 12}, "shares_of_the_highest_filled_state_percent": {"P 3p": 46, "Se 4p": 36, "Ge 4p": 9, "Ge 4s": 1, "the rest": 8}, "shares_of_the_lowest_empty_state_percent": {"P 3p": 29, "Ge 4s": 24, "Se 4p": 21, "Ge 4p": 18, "the rest": 9}}, "structure": {"cell": {"a": 4.96, "b": 9.888, "c": 11.934}, "sites": [["Ge", "4c", 0.25, 0, 0.229], ["Ge", "4d", 0.7133, 0.25, 0.25], ["P", "8e", 0.0863, 0.5764, 0.856], ["Se", "8e", 0.0733, 0.6644, 0.393]], "relaxed_in": "r²SCAN+rVV10", "starting_structure": "a guess, made by putting other elements into another crystal's structure, and relaxing or resizing it with learned potentials"}, "ground_state": {"method": "r²SCAN+rVV10", "program": "our DFT code", "energy_above_hull_meV_per_atom": 0, "magnetic_order": "none"}, "notes_on_the_results": {"notes": ["Part of Ge 4p lies far down, among the s bands, which pull its lower mark down to −12.7 eV, and can pull its centre too, which comes out at −5.02 eV, so neither is given as a value.", "Part of P 3p lies far down, among the s bands, which pull its lower mark down to −8.3 eV, so that isn't given as a value."]}, "run_times": {"this_property": ["Our DFT code, r²SCAN+rVV10 single point with density of states (24 atoms, 45 k-points, 330-point k-mesh for the density of states): 57 s on 16 vCPUs (AMD EPYC)."]}}